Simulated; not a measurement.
{"formula": "PdSnP", "space_group": "P2_1/c", "property": "electric field gradients and quadrupole couplings", "method": {"name": "r²SCAN", "program": "dft", "known_error": "In our tests on 74 crystals, 83 quadrupole couplings of various elements lay typically 10% from the measured ones, and within 25% four times in five, though small ones can be far off."}, "notes": ["The gradients are for atoms at rest. Vzz is the tensor's principal value of largest size.", "Spin–orbit coupling is left out, which can move the gradients at and beside Sn. In our tests it moved some heavy elements' by next to nothing, and Bi's in Bi₂Se₃ by over half."], "caution": "Some of these results are doubtful; see the notes after them.", "structure": {"cell": {"a": 6.715, "b": 6.345, "c": 6.396, "beta": 121.91}, "sites": [["Pd", "4e", 0.2086, 0.0178, 0.497], ["Sn", "4e", 0.3369, 0.6283, 0.6873], ["P", "4e", 0.1551, 0.1328, 0.8233]], "relaxed_in": "r²SCAN", "starting_structure": "a guess, made by putting other elements into a known structure and scaling its cell"}, "values": {"sites": {"Pd": {"Vzz_1e21_V_per_m2": null}, "Sn": {"Vzz_1e21_V_per_m2": 9.79, "asymmetry": 0.5}, "P": {"Vzz_1e21_V_per_m2": 5.87, "asymmetry": 0.26, "Vzz_axis": "at 49° to its shortest bond (to Pd)"}}}, "ground_state": {"method": "r²SCAN", "program": "dft", "energy_above_hull_meV_per_atom": 78, "magnetic_order": "none"}, "notes_on_the_results": {"notes": ["In 10²¹ V/m², Vzz comes out as −4.93 (asymmetry 0.97) at Pd. That isn't given as a value, since it's what is left of large parts that cancel, on which our codes have disagreed.", "By Löwdin's projections, P's p orbital along the axis of Vzz holds 1.09 electrons, and the two across it 1.25 each on average. These counts move charge from anions to cations, so they compare only between sites with like neighbours, and to about 0.03 electron. In our tests an imbalance of under 0.2 electron followed the gradient poorly.", "At Sn, a coarser mesh of k-points may change the gradient by up to a quarter, or by 0.04 × 10²¹ V/m² where it is small.", "Where the asymmetry is near 1, Vzz's sign and axis say little."]}, "run_times": {"this_property": ["r²SCAN single point with electric field gradients, 2 runs (12 atoms): 16 s (384 k-points) and 22 s (800 k-points) on 16 vCPUs (AMD EPYC).", "r²SCAN single point (12 atoms, 384 k-points): 20 s on 16 vCPUs (AMD EPYC).", "Together these used 15 vCPU-minutes."]}}